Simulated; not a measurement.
{"formula": "Ca4Ag5Si3", "space_group": "Cm", "property": "orbital make-up of the electronic states", "method": {"name": "r²SCAN, with Löwdin's projections of the states", "program": "our DFT code", "known_error": "In our tests on 61 crystals, our DFT code and VASP agreed within 0.05 eV on a centre and 1 point on a share nine times in ten, but another choice of orbitals often changes a share by 10 to 60% of itself, and typically moves a centre by 0.1 eV, or by 0.3 for an early metal's d and 0.7 for a metal's p."}, "notes": ["Our DFT code projects the states on free atoms' orbitals, made orthogonal by Löwdin's method, and our own script averages over energy, so counts and shares are approximate.", "A shell's centre is the mean energy of the middle 80% of its filled states, over all its element's atoms, and its marks are the means around their 10% and 90% points. Its count includes its share of the bonds, so a formally empty shell has one too.", "Energies are from the Fermi level, and states are counted down to −12 eV, or −17 for Si 3p. A shell may have gaps between its marks, so its centre is a mean and needn't be a level. Weight in a distant band can pull a mark far out, and the centre too.", "Densities of states are of both spins, and are converged to about 5%, except beside narrow peaks and in dips. Those at the Fermi level are averaged over about 0.1 eV, so beside a steep edge they take in its tail.", "The rest of the states lies in shells that aren't named, such as most elements' outer s, or in no orbital, as between the atoms. Most metals' empty p shells aren't projected on, so their neighbours' counts and shares take in part of that weight.", "The empty d shell of Ca is projected on for the shares, and not for the counts.", "The d shell of Ca is wide enough to take in part of the neighbours' states, so its weight at the Fermi level can be too high."], "structure": {"cell": {"a": 10.593, "b": 4.544, "c": 10.604, "beta": 94.51}, "sites": [["Ca", "2a", 0, 0, 0], ["Ca", "2a", 0.2034, 0, 0.2937], ["Ca", "2a", 0.4969, 0, 0.5064], ["Ca", "2a", 0.6997, 0, 0.7977], ["Ag", "2a", 0.1966, 0, 0.5885], ["Ag", "2a", 0.4098, 0, 0.7984], ["Ag", "2a", 0.4829, 0, 0.1914], ["Ag", "2a", 0.7225, 0, 0.0879], ["Ag", "2a", 0.9067, 0, 0.3135], ["Si", "2a", 0.2926, 0, 0.0051], ["Si", "2a", 0.799, 0, 0.5271], ["Si", "2a", 0.9771, 0, 0.698]], "relaxed_in": "r²SCAN", "starting_structure": "a guess, made by putting other elements into another crystal's structure, and relaxing or resizing it with learned potentials"}, "values": {"filled_shells": {"Ag 4d": {"electrons_per_atom": 9.8, "centre_eV": -5.35, "lower_mark_eV": -6.0, "upper_mark_eV": -4.3}, "Si 3p": {"electrons_per_atom": 3.7, "centre_eV": -2.67, "lower_mark_eV": -5.9, "upper_mark_eV": -0.7}}, "states_at_the_fermi_level_per_eV_per_atom": 0.34, "mean_states_per_eV_per_atom_in_ranges_from_the_fermi_level": {"−1.5 to 0 eV": 0.36, "−0.3 to 0 eV": 0.22, "0 to 0.3 eV": 0.34, "0 to 1.5 eV": 0.4}, "shares_at_the_fermi_level_percent": {"Ca 3d": 36, "Si 3p": 24, "Ag 4d": 5, "the rest": 36}, "states_at_the_fermi_level_per_eV_per_atom_of_its_element": {"Ca 3d": 0.37, "Ag 4d": 0.038, "Si 3p": 0.33}}, "ground_state": {"method": "r²SCAN", "program": "our DFT code", "energy_above_hull_meV_per_atom": 8, "magnetic_order": "none"}, "notes_on_the_results": {"notes": ["Within 1.5 eV of the Fermi level the density of states, per eV and atom and averaged over about 0.1 eV, is highest (0.59) at +1.15 eV. Within 1.5 eV of the Fermi level it is lowest (0.20) at −0.20 eV."]}, "run_times": {"this_property": ["Our DFT code, r²SCAN single point with density of states, 2 runs (12 atoms, 324 k-points, 1,792-point k-mesh for the density of states): 1.8 to 2.0 min each on 16 vCPUs (AMD EPYC).", "Of these, the runs added for the analysis of the shells (methods run: r²SCAN) used 32 vCPU-minutes.", "Of these, the runs added for the analysis of the Fermi level (methods run: r²SCAN) used 29 vCPU-minutes.", "A calculation may also rest on runs that weren't added for it."]}}